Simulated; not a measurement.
{"property": "local vibrational modes of a defect", "host": "cubic BN", "formula": "BN", "defect": "a vacancy of N paired with an interstitial H", "symbol": "v_N–H_i", "charge": "+1", "space_group_of_the_host": "F-43m", "series": ["Local modes of an interstitial H paired with another defect, in cubic BN", "Local modes of v_N–H_i in cubic BN, by charge", "Local modes of v_N–H_i(+1) across hosts"], "method": "Every value is calculated by DFT, and not measured, in the plane-wave PAW program VASP 6.6.1, and is in the meta-GGA r²SCAN unless it's under another method's name. The cell has 96 sites, on the lattice of r²SCAN in our DFT code, with one mean-value k-point, a cutoff of 500 eV and the PAW files B_GW, H_GW and N_GW_new. Its charge has a uniform background, and its forces no correction for that. Each run began with a rough one in PBEsol, from neutral atoms, whose mismatch in charge can set off a BRMIX warning there. The form and spin that it starts from were the lowest at this charge in HSE06, in a search of many sites, shapes and spins in our DFT code, on an earlier build, in which this charge is stable for some Fermi levels. That leaves out states whose carrier spreads into the host's bands. Such a search misses a lower form in about 4% of cases. r²SCAN relaxed that start, and moved the light atom (H#1) by ±0.02 Å along three axes. The other force constants began as the perfect supercell's in r²SCAN, with guessed springs for new bonds. Those that a local mode needs were then calculated, by further moves along it, until at least 95% of it lay along calculated moves. That analysis is by our own code. To compare methods, the screened hybrid HSE06 and the GGAs PBEsol and RPBE were each set to relax the defect in that cell, and to move it there along the highest of those modes, up to three (only the highest of a degenerate set), allowing for a small change in their shape. All keep that one lattice. Each method's own would change its values. A stretch's anharmonic levels solve Schrödinger's equation on r²SCAN's curve along that mode alone. That leaves out its coupling to bends, rotation and the neighbours' own motion, which matters most for H between two atoms or in a strong hydrogen bond. There is no dispersion term, spin–orbit coupling, temperature or zero-point expansion of the lattice.", "lab_check": "For modes of H, r²SCAN passed a check against 43 measured lines, mostly stretches, in Si, Ge, III–V and II–VI compounds and oxides. Taking the anharmonic fundamental where one is given, it was 3.3% off on average and 12% at worst, and its changes between defects in one host were 15% off, with the right sign in all 61 that were over 3%. Ten of those stretches have only a harmonic value, which was 5% too high on average. With the same anharmonic shifts, HSE06 was about 4% off (mostly too high), PBEsol 6% (mostly too low) and RPBE 3%. Over both H and heavier atoms, 45 isotope shifts were 4.6% off. Most of the measured lines were read in abstracts, reviews and tables, and no mode in a gap of the host's bands was among them.", "known_error": "In 95 defects in oxides, nitrides and other crystals with wide gaps, a cell of about twice this size changed local modes by 0.5% on average and 2.6% at most, but for one that relaxed otherwise. A 2×2×2 k-mesh changed those of about 120 defects by 0.2% on average and 3% at most. Harder PAW files at 950 eV changed 115 defects' modes by 0.5% on average and 7% at most. Moving every atom changed three defects' by at most 0.2%. A mode near a band's edge can count as local in one cell and not in another, and one can be missed if it's weakly localised, above all in a gap, or if it lies mostly on a displaced neighbour. Under 1,000 cm⁻¹ HSE06's values, which come from its forces, are now and then rough. ", "definitions": "A local mode here lies outside the perfect crystal's phonon bands (over 1% above their top, or in a gap and 2.5% clear of them), and has at least 30% of its kinetic energy on the light atoms and their neighbours. The defect's other atoms may have modes of their own, which are given apart, and only where they were calculated and lie over 2% above the bands. The point group is that of the atoms within about 3 Å of the defect, to 0.05 Å. Modes that it makes degenerate are given as one, at their mean, since the cell's shape and its k-points can split them, and can lower the point group too. Wavenumbers are harmonic unless they're called anharmonic, and are for each element's commonest isotope. Whether a mode shows in infrared absorption or Raman scattering isn't calculated. A light atom's force constants and own wavenumbers are with every other atom held, along its three principal axes, and aren't lines of a spectrum. Its quartiles are those of the wavenumbers among which its kinetic energy along that axis is shared once all atoms move. Inside the host's bands these are rough, since they rest mostly on the perfect crystal's force constants, and are no sharp lines. A small v is a vacancy.", "structure_in_r²SCAN": {"shape": "One H lies between the sites, with 1 B at 1.22 Å. A 4-fold site of N is empty, 0.49 Å from the H.", "point_group": "within 0.15 Å of C3v", "atoms_Å": {"H#1": "0.000 0.000 0.000", "B#2": "0.703 0.716 -0.688"}, "largest_force_left_eV/Å": 0.01}, "electrons_in_r²SCAN": {"net_spin_μB": 1, "moments_in_the_atoms'_spheres_μB": {"H#1": 0.05, "B#2": 0.18}, "least_gap_within_one_spin_at_the_k_point_eV": 1.55, "energies_of_other_net_spins_above_it_unrelaxed_eV": {"3 μB": 4.59}}, "top_of_the_host's_phonon_bands_in_r²SCAN": "1312 cm⁻¹, from the force constants of a perfect cell of 216 sites. Those lack the long-range field of the longest longitudinal optical waves, which may lie higher, or in a gap. Without that field a gap among the optical bands can also close, and a mode in it then isn't listed.", "local_modes": [{"r²SCAN_wavenumber_cm⁻¹": 2194, "degeneracy": 1, "lies": "67% above the host's phonon bands", "motion": "It mainly stretches B#2–H#1.", "shares_of_its_kinetic_energy": {"H#1": 0.93, "B#2": 0.06}, "moves_for_a_longest_of_1": {"H#1": "-0.58 -0.58 0.58", "B#2": "0.05 0.05 -0.04"}, "changes_of_bonds_with_those_moves": {"H#1–B#2": 1.08}, "direction_of_H#1's_move": "0° from a ⟨111⟩ direction", "isotopes_in_r²SCAN": [{"change": "D in place of H at H#1", "wavenumber_cm⁻¹": 1610, "shift_cm⁻¹": -583.4, "ratio_of_H's_to_D's": 1.362}, {"change": "¹⁰B in place of ¹¹B at B#2", "wavenumber_cm⁻¹": 2201, "shift_cm⁻¹": 6.9}], "anharmonic_in_r²SCAN": {"fundamental_cm⁻¹": 1895, "change_from_the_harmonic_%": -13.6, "fundamental_with_D_cm⁻¹": 1459, "ratio_of_H's_to_D's": 1.299, "change_in_B#2–H#1_in_Å_and_energy_in_eV": ["-0.328 1.847", "-0.164 0.317", "0.000 0.000", "0.164 0.148", "0.328 0.380", "0.491 0.522", "0.655 0.556", "0.819 0.542"], "notes": ["The curve turns down again within its points, towards a second well.", "So large a change makes both values rough."]}, "by_method_cm⁻¹": {"r²SCAN": 2194, "HSE06": 2192, "PBEsol": 2072, "RPBE": 2153}, "methods'_range_as_%_of_their_mean": 5.6}], "light_atoms_in_r²SCAN": [{"atom": "H#1", "neighbours_Å": {"B#2": 1.216}, "principal_axes": [{"axis": "-0.58 -0.58 0.58", "force_constant_eV/Å²": 16.8, "own_wavenumber_cm⁻¹": 2130, "quartiles_cm⁻¹": [2190, 2190, 2190]}, {"axis": "-0.69 0.72 0.03", "force_constant_eV/Å²": 4.25, "own_wavenumber_cm⁻¹": 1071, "quartiles_cm⁻¹": [930, 1140, 1200]}, {"axis": "0.44 0.38 0.81", "force_constant_eV/Å²": 3.9, "own_wavenumber_cm⁻¹": 1026, "quartiles_cm⁻¹": [880, 1090, 1200]}], "harmonic_zero_point_energy_saved_by_D_meV": 75}], "bonds_by_method_Å": {"H#1–B#2": {"r²SCAN": 1.216, "HSE06": 1.222, "PBEsol": 1.243, "RPBE": 1.226}}, "host_crystal": {"primitive_cell_Å": ["1.8049 -1.8049 0.0000", "-1.8049 0.0000 -1.8049", "1.8049 1.8049 0.0000"], "supercell_matrices": {"96 sites": [[2, -2, 0], [4, 3, 3], [-2, 1, 3]]}}, "run_times": ["r²SCAN relaxation, force constants and local modes, in VASP, in the small cell (96 atoms): 1,841 s on 16 vCPUs (AMD EPYC).", "HSE06 relaxation and displacements, in VASP, in the small cell (96 atoms): 1,041 s on 32 vCPUs (AMD EPYC).", "PBEsol relaxation and displacements, in VASP, in the small cell (96 atoms): 377 s on 16 vCPUs (AMD EPYC).", "RPBE relaxation and displacements, in VASP, in the small cell (96 atoms): 310 s on 16 vCPUs (AMD EPYC).", "r²SCAN single point at another spin, in VASP, in the small cell (96 atoms): 91 s on 16 vCPUs (AMD EPYC)."]}